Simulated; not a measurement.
{"formula": "KAc2I7", "space_group": "Cmmm", "property": "Bader charges", "method": {"name": "r²SCAN+rVV10, with Bader's analysis of the density", "program": "our DFT code", "known_error": "In our tests on over 100 crystals, our DFT code's and VASP's mean charges of an element differed by 0.01 e in the median, and by about 0.3 e at most, in perchlorates, where our DFT code's match a calculation with all the electrons."}, "notes": ["A Bader charge is not an oxidation state: in a salt it's usually smaller, and in an alloy it also counts how the atoms share the space.", "Our own script averages the atoms' charges, and gives any maximum of the density on a bond between two like atoms of a non-metal or metalloid to those atoms.", "The values leave out spin–orbit coupling.", "The remaining notes are on the crystal's structure and ground state.", "The gap of a halide in r²SCAN+rVV10 is typically 25 to 35% too narrow, by our tests.", "With spin–orbit coupling a gap in r²SCAN+rVV10 is usually too narrow, so it needn't be nearer the real one than the gap without."], "structure": {"cell": {"a": 10.285, "b": 16.261, "c": 6.397}, "sites": [["K", "2a", 0, 0, 0], ["Ac", "4j", 0, 0.2997, 0.5], ["I", "2c", 0.5, 0, 0.5], ["I", "4i", 0, 0.2709, 0], ["I", "8q", 0.1888, 0.1326, 0.5]], "relaxed_in": "r²SCAN+rVV10", "starting_structure": "a guess, made by putting other elements into a known structure and scaling its cell"}, "values": {"mean_charges_e": {"K": 0.93, "Ac": 2.05, "I": -0.72}, "mean_basin_volumes_Å3": {"K": 28.5, "Ac": 26.4, "I": 55.7}}, "ground_state": {"method": "r²SCAN+rVV10", "program": "our DFT code", "energy_above_hull_meV_per_atom": 143, "magnetic_order": "none"}, "notes_on_the_results": {"notes": ["The basins leave out 12% of the cell, where the density is under 0.001 electrons per bohr³."]}, "run_times": {"this_property": ["Our DFT code, r²SCAN+rVV10 single point with Bader charges (10 atoms, 72 k-points): 68 s on 4 vCPUs (Intel Xeon)."]}}